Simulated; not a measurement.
{"interface": "coincidence interface of Cu(111) with Ta-terminated WC-type TaN(0001)", "series": ["Clean interfaces of Cu(111) with liners and caps", "Clean interfaces of conductors with Ta-terminated WC-type TaN(0001)"], "method": "Plane-wave PAW r²SCAN in our DFT code, at 0 K, with a smooth cutoff centred on 510 eV. The cell is a superlattice of 147 atoms and 66 Å², with no vacuum. The wire, Cu, has its own lattice, and its partner is strained to fit. The atoms and the period were relaxed with 3×3 k-points in the plane and 0.25 eV of Gaussian smearing. The works are from single points with 5×5 k-points and 0.2 eV, extrapolated to no smearing, each with a search for lower electronic states, magnetic ones included. The superlattice's k-points are staggered along z on purpose, for which our DFT code can warn of an asymmetric mesh. A parted cell has 13 Å of vacuum and a dipole correction, and was shaken and relaxed, with the atoms at the superlattice's second interface held. No reconstruction of a bare face was searched for. r²SCAN+rVV10, PBEsol and RPBE are single points on those structures, scaled to their own volumes of Cu.", "search": "The learned potentials PET-MAD-XS and PET-MAD proposed forms of a slab, in two independent searches. They made 52 relaxations and 96 short anneals, over translations of one crystal and over the number of Cu atoms at the interface. DFT's low forms then had 20 anneals of 20 ps on another learned potential. The orientation and the partner's termination were chosen, and not searched. The interface was kept sharp, so mixing and reaction weren't tried. r²SCAN relaxed 18 of the forms. The lowest (on the finer mesh, where several were close), or a more symmetric one within 0.03 eV of it, was closed into the superlattice, whose second interface is as cut. That was relaxed again when shaken, and with the potential's likeliest vacancies and extra Cu atoms. Nothing there was over 0.05 eV lower. The runs and times of that search and relaxation aren't given here.", "known_errors": "On the same structures of nine interfaces with small repeats and no magnetic metal, two of them with compound wires, VASP's r²SCAN (with rVV10 for one), on other k-points, gave works of separation within 0.05 J/m², and within 1.4%, of our DFT code's. In 12 interfaces with elemental wires that were drawn at random, and in five on SiO2, further anneals of twice the length, from another seed, found no form over 0.05 eV lower. No conductor's thickness was tested. A real liner is often amorphous, off its formula, oxidised or mixed with the wire, and a small cell has no widely spaced misfit dislocations.", "lab_check": "This sort missed its lab check, of works of adhesion. Differences between pairs were off by 1.35 J/m², or 143% of their measured size. Ours was the weakest of the one to three interfaces that we calculated for a pair. Those are at 0 K, and their bare faces can be far more reactive than real ones, while most measurements were made hot.", "works": {"about": "The work of adhesion parts the two materials, and leaves a perfect face of Cu. It's also the work of separation. The last work parts the wire itself, and leaves its 12 nearest atoms in the cell on the partner, in the nearest minimum.", "work_of_adhesion_J_m2": {"r²SCAN": 3.86, "r²SCAN+rVV10": 4.48, "PBEsol": 4.03, "RPBE": 3.15}, "work_of_parting_within_the_wire_J_m2": {"r²SCAN": 3.1, "r²SCAN+rVV10": 3.7, "PBEsol": 3.2, "RPBE": 2.21}, "weaker_cut_by_the_works_of_separation_and_of_parting": {"within the wire": ["r²SCAN", "r²SCAN+rVV10", "PBEsol", "RPBE"]}}, "r²SCAN": {"surface_cells_of_wire_and_partner": [4, 3], "angle_between_their_shortest_lattice_vectors_deg": 30.0, "wire_strain_percent": 0, "partner_principal_strains_percent": [-0.6, -0.6], "wire_thickness_A": 14.7, "partner_thickness_A": 11.0, "wire_atoms_in_a_full_layer": 12, "wire_atoms_added_at_the_interface": 0, "wires_outer_layers": [{"atoms": 12, "spacing_from_the_partners_first_layer_A": 2.31}], "pairs_across_the_interface": {"Cu-N": {"shortest_A": 3.84}, "Cu-Ta": {"shortest_A": 2.54, "within_3.62_A": {"pairs_per_nm2": 54.2, "mean_A": 2.9}}}, "layers": {"the wire's first layer": {"Cu": {"atoms": 12, "bader_charge_e": -0.19, "range_of_heights_A": 0.04}}, "the partner's first layer": {"Ta": {"atoms": 9, "bader_charge_e": 1.08, "range_of_heights_A": 0.0}}, "the wire's middle": {"Cu": {"atoms": 12, "bader_charge_e": 0.0}}, "the partner's middle": {"N": {"atoms": 9, "bader_charge_e": -1.66}, "Ta": {"atoms": 18, "bader_charge_e": 1.68}}}, "work_functions_of_the_bare_faces_eV": {"wire": 4.85, "partner, as strained": 5.12}, "sum_of_the_sizes_of_the_atoms_moments_muB": {"joined": 0.0, "parted between the materials": 2.7, "parted within the wire": 0.0}}, "structure": {"about": "The superlattice's repeat, relaxed in r²SCAN, in Å. The interface is at z = 12.86, with the wire below it, and x is the wire's [-101].", "cell": [[5.057, 0.0, 0.0], [-2.528, 4.379, 0.0], [0.0, 0.0, 25.724]], "atoms": ["Cu 3.324 2.922 1.360", "Cu 2.034 0.700 1.367", "Cu 0.836 2.916 1.367", "Cu 4.573 0.770 1.367", "Cu 3.324 0.003 3.428", "Cu 2.065 2.185 3.432", "Cu -0.465 2.200 3.432", "Cu 0.787 0.002 3.432", "Cu 0.795 1.462 5.494", "Cu -0.470 3.654 5.494", "Cu 2.058 3.649 5.494", "Cu 3.327 1.462 5.494", "Cu 2.064 0.739 7.556", "Cu 0.787 2.923 7.556", "Cu 4.591 0.725 7.556", "Cu 3.324 2.922 7.560", "Cu 2.034 2.224 9.622", "Cu -0.484 2.154 9.622", "Cu 0.836 0.009 9.622", "Cu 3.324 0.003 9.629", "Cu 2.143 3.803 11.700", "Cu 3.151 1.459 11.700", "Cu -0.380 3.504 11.700", "Cu 0.795 1.462 11.739", "Ta 1.626 0.025 14.015", "Ta 4.192 1.462 14.015", "Ta 1.625 2.900 14.015", "N 2.478 4.377 15.484", "N 2.486 1.462 15.484", "N -0.050 2.927 15.484", "Ta 1.638 0.002 16.908", "Ta 4.166 1.462 16.908", "Ta 1.638 2.922 16.908", "N 5.009 0.002 18.357", "N 2.481 1.462 18.357", "N -0.048 2.922 18.357", "Ta 1.638 0.002 19.806", "Ta 4.166 1.462 19.806", "Ta 1.638 2.922 19.806", "N 2.478 4.377 21.230", "N 2.486 1.462 21.230", "N -0.050 2.927 21.230", "Ta 1.625 0.024 22.699", "Ta 4.192 1.463 22.699", "Ta 1.626 2.899 22.699", "Cu 0.795 1.462 24.975", "Cu -0.385 3.500 25.014", "Cu 2.149 3.800 25.014", "Cu 3.151 1.465 25.014"]}, "run_times": ["r²SCAN relaxation of a bulk crystal, in our DFT code, 2 runs (2 to 4 atoms): 9 to 16 s each on 8 vCPUs (AMD EPYC).", "r²SCAN single point, in our DFT code, 3 runs (147 atoms): 80 to 150 s each on one H200.", "r²SCAN+rVV10 relaxation of a bulk crystal, in our DFT code (4 atoms): 8 s on 8 vCPUs (AMD EPYC).", "r²SCAN+rVV10 single point, in our DFT code, 3 runs (147 atoms): 73 to 150 s each on one H200.", "PBEsol relaxation of a bulk crystal, in our DFT code (4 atoms): 8 s on 8 vCPUs (AMD EPYC).", "PBEsol single point, in our DFT code, 3 runs (147 atoms): 44 to 50 s each on one H200.", "RPBE relaxation of a bulk crystal, in our DFT code (4 atoms): 10 s on 8 vCPUs (AMD EPYC).", "RPBE single point, in our DFT code, 3 runs (147 atoms): 43 to 69 s each on one H200.", "r²SCAN relaxation, in our DFT code, 2 runs (147 atoms): 19 to 24 s each on one H200."]}